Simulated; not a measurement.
{"title": "Ordered monolayers of R–Si(OH)₃ (R = 11-hydroxyundecyl) on α-cristobalite SiO₂(101) with 4.9 single silanols per nm²", "method": "Plane-wave PAW DFT in VASP 6.6.1, at 0 K with no vibrations. rev-vdW-DF2 relaxed the structures, and r²SCAN+rVV10, optB88-vdW and BEEF-vdW are single points on those. The three vdW-DFs use VASP's recommended PAW datasets at 500 eV, and r²SCAN+rVV10 harder ones at 600 eV. The single points have real-space projectors, a dipole correction and on a metal a finer mesh of k-points than the relaxations. Smearing is Gaussian, of 0.15 eV on a metal and otherwise 0.03, and energies are extrapolated to none. At each density, rigid molecules with extended chains were packed from random starts, the learned potential PET-MAD-S with D3 relaxed and varied the best of those, and DFT relaxed the lowest few. The free molecule is the lowest of up to four conformers, with its chain extended.", "known_errors": "This kind of calculation missed our marks against measured monolayers, each of which was compared at its measured density, or else at the one with the lowest energy per molecule. For 33 layers the change of work function was off by 0.5 to 0.6 eV (69 to 87%, by the functional), mostly too negative, which is about as poor as guessing one value. Only 8 of those were measured from a clean face, and there rev-vdW-DF2 was off by 0.4 eV (56%). The tilts of 22 were off by 23° (109%), mostly too large. The thicknesses of 13 were off by 18%, and the densities of 18 by 19%, both mostly too small. The energies are unchecked. A second, harder search of 55 random layers found a packing over 0.1 eV lower for 3 of them, by up to 0.3 eV (16%). It moved their changes of work function, which depend strongly on the packing, by about 0.14 eV (12%) on average, and by up to 1.6 eV. Finer k-points moved 16 layers' energies by at most 0.02 eV (0.3% on average). The layer is a perfect crystal with at most three molecules in its cell, on a flat face. So small a cell can space the heads unevenly, which overstates a layer's crowding. A real layer has disordered chains, domains and pinholes, and may rebuild the face, as thiolates do on Cu, Ag and Au by binding adatoms. The search started from the stated form of the head, with acidic protons free to move, so another form may be lower. No barrier to forming the layer, or to its falling apart, was calculated. The energies leave out the entropy that a gas loses on binding, and any solvent, so they don't by themselves say which density forms. Its silanols aren't condensed with each other, as a real silane layer's partly are.", "face": {"name": "α-cristobalite SiO₂(101) with 4.9 single silanols per nm²", "made": "The slab was cut from the bulk crystal, with two sheets of tetrahedra. Its lowest layers are held at the bulk's places, and their cut bonds are capped with H. Its top was annealed with the learned potential PET-MAD-S 1.6, and r²SCAN+rVV10 then chose among several forms. It keeps the lattice constants of r²SCAN+rVV10, and was relaxed again in each layer's own cell."}, "molecule": {"formula": "C₁₁H₂₆O₄Si", "smiles": "O[Si](O)(O)CCCCCCCCCCCO", "R": "11-hydroxyundecyl"}, "equation": "O–H* + R–Si(OH)₃ → O–Si(OH)₂R* + H₂O", "notation": "* marks what is on the face, and a negative energy is downhill from the clean face and the gas. A tilt is from the face's normal, and the thickness runs from the clean face's highest atom to each molecule's highest, both other than H, and is averaged over the cell's molecules. The change of work function is that of the vacuum level over the face, against that under the slab. It leaves out band bending.", "layers": [{"molecules_per_nm²": 4.9, "area_per_molecule_Å²": 20.4, "molecules_in_the_cell": 2, "k_points": "4×2", "energy_of_the_equation_per_molecule_eV": {"rev-vdW-DF2": -1.66, "r²SCAN+rVV10": -1.72, "optB88-vdW": -2.15, "BEEF-vdW": -1.28}, "energy_per_area_in_rev-vdW-DF2_eV_per_nm²": -8.1, "change_of_work_function_eV": {"rev-vdW-DF2": 1.1, "r²SCAN+rVV10": 1.12, "optB88-vdW": 1.1, "BEEF-vdW": 1.08}, "tilt_of_each_tail_degrees": [20, 20], "thickness_Å": 15.8, "gauche_bonds_within_the_cell's_tails": 0, "each_molecule's_bonds_to_the_face_Å": ["Si–O 1.65", "Si–O 1.68"], "packings_relaxed_with_the_potential": 80, "DFT's_other_packings_above_it_eV_per_molecule": [0.08, 0.09]}, {"molecules_per_nm²": 2.45, "area_per_molecule_Å²": 40.8, "molecules_in_the_cell": 1, "k_points": "4×2", "energy_of_the_equation_per_molecule_eV": {"rev-vdW-DF2": -1.63, "r²SCAN+rVV10": -1.63, "optB88-vdW": -2.09, "BEEF-vdW": -1.45}, "energy_per_area_in_rev-vdW-DF2_eV_per_nm²": -4.0, "change_of_work_function_eV": {"rev-vdW-DF2": -0.63, "r²SCAN+rVV10": -0.61, "optB88-vdW": -0.63, "BEEF-vdW": -0.62}, "tilt_of_each_tail_degrees": [63], "thickness_Å": 8.3, "gauche_bonds_within_the_cell's_tails": 0, "each_molecule's_bonds_to_the_face_Å": ["Si–O 1.66"], "packings_relaxed_with_the_potential": 80, "DFT's_other_packings_above_it_eV_per_molecule": [0.13, 0.18]}], "between_the_densities": {"molecules_per_nm²_with_the_lowest_energy_per_molecule": {"rev-vdW-DF2": 4.9, "r²SCAN+rVV10": 4.9, "optB88-vdW": 4.9, "BEEF-vdW": 2.45}, "one_density_is_within_0.05_eV_of_the_lowest_in_every_method": false, "energy_of_each_added_molecule_eV": {"from 2.45 to 4.90 per nm²": {"rev-vdW-DF2": -1.7, "r²SCAN+rVV10": -1.8, "optB88-vdW": -2.2, "BEEF-vdW": -1.1}}, "note": "An added molecule's energy is a small difference between two layers, which magnifies their errors several times."}, "structure_of_one_layer": {"molecules_per_nm²": 4.9, "cell_Å": [[3.727, -3.173, 0.0], [5.402, 6.346, 0.0], [0.0, 0.0, 48.0]], "atoms_Å": ["O 5.86 1.10 2.33 held", "Si 6.59 2.54 2.35 held", "H 7.08 2.81 1.00 held", "O 5.54 3.69 2.77 held", "Si 2.25 0.29 2.84 held", "H 1.73 0.18 1.47 held", "O 3.73 -0.36 2.90 held", "O 2.38 1.84 3.29 held", "Si 5.23 0.02 3.35 held", "O 7.81 2.58 3.41 held", "Si 5.38 4.89 3.86", "O 1.29 -0.49 3.89", "O 5.24 0.60 4.87", "O 5.21 4.32 5.37", "O 4.09 -0.81 6.85", "Si 4.81 0.57 6.43", "O 3.80 1.82 6.70", "Si 5.94 4.57 6.80", "O 7.42 3.89 6.81", "O 0.72 -0.20 7.18", "Si 3.45 -2.13 7.53", "O 6.14 0.77 7.36", "Si 3.63 2.98 7.83", "O 5.00 3.87 7.93", "O 3.27 -1.96 9.15", "O 3.41 2.29 9.27", "Si 2.68 2.33 10.76", "O 2.24 0.79 11.09", "O 1.46 3.45 10.69", "C 3.86 2.94 12.05", "C 3.26 3.17 13.44", "C 2.92 1.89 14.22", "C 2.42 2.21 15.62", "C 2.15 0.99 16.50", "C 1.71 1.40 17.90", "C 1.49 0.27 18.90", "C 1.16 0.84 20.28", "C 1.06 -0.15 21.44", "C 1.02 0.63 22.75", "C 1.12 -0.18 24.04", "O 1.55 0.67 25.13", "H 1.57 0.27 10.57", "H 0.56 3.23 10.39", "H 4.69 2.21 12.12", "H 4.30 3.87 11.67", "H 3.97 3.76 14.05", "H 2.34 3.79 13.36", "H 3.83 1.26 14.28", "H 2.17 1.30 13.67", "H 3.17 2.85 16.13", "H 1.50 2.82 15.55", "H 1.38 0.35 16.03", "H 3.07 0.37 16.57", "H 0.78 2.00 17.82", "H 2.48 2.09 18.32", "H 0.69 -0.41 18.55", "H 2.41 -0.34 18.97", "H 1.94 1.58 20.53", "H 0.21 1.42 20.21", "H 1.94 -0.82 21.43", "H 0.17 -0.80 21.32", "H 1.88 1.32 22.75", "H 0.12 1.27 22.79", "H 0.14 -0.61 24.33", "H 1.84 -1.01 23.92", "H 2.54 0.60 25.15", "Si 2.16 -2.43 10.32", "O 1.72 -3.96 9.90", "O 0.86 -1.40 10.24", "C 2.86 -2.28 12.04", "C 1.78 -2.54 13.11", "C 2.33 -2.64 14.53", "C 1.25 -2.99 15.55", "C 1.76 -3.24 16.97", "C 0.66 -3.66 17.95", "C 1.15 -3.90 19.37", "C 0.04 -4.36 20.33", "C 0.53 -4.64 21.75", "C -0.59 -5.17 22.66", "C -0.10 -5.56 24.06", "O -1.12 -6.23 24.82", "H 0.85 -4.35 10.13", "H 0.14 -1.64 9.62", "H 3.67 -3.02 12.15", "H 3.30 -1.28 12.19", "H 1.01 -1.75 13.07", "H 1.25 -3.49 12.88", "H 2.83 -1.69 14.81", "H 3.13 -3.42 14.56", "H 0.49 -2.18 15.58", "H 0.71 -3.90 15.21", "H 2.54 -4.03 16.94", "H 2.27 -2.33 17.35", "H 0.17 -4.58 17.57", "H -0.13 -2.88 17.96", "H 1.96 -4.66 19.36", "H 1.61 -2.97 19.77", "H -0.76 -3.60 20.35", "H -0.42 -5.28 19.92", "H 0.96 -3.72 22.18", "H 1.35 -5.38 21.72", "H -1.39 -4.42 22.75", "H -1.04 -6.06 22.19", "H 0.79 -6.21 23.98", "H 0.21 -4.65 24.61", "H -0.80 -7.15 25.02"]}, "run_times": ["rev-vdW-DF2 relaxation of a molecule in VASP, with the learned potential PET-MAD-S choosing the steps, 3 runs (42 atoms): 649 to 907 s each on 32 vCPUs (AMD EPYC).", "single points of a molecule in VASP, in rev-vdW-DF2, optB88-vdW, BEEF-vdW (42 atoms): 498 s on 32 vCPUs (AMD EPYC).", "single points of a molecule in VASP, in r²SCAN+rVV10 (42 atoms): 522 s on 32 vCPUs (AMD EPYC).", "rev-vdW-DF2 relaxation of a molecule in VASP, with the learned potential PET-MAD-S choosing the steps (3 atoms): 206 s on 8 vCPUs (AMD EPYC).", "single points of a molecule in VASP, in rev-vdW-DF2, optB88-vdW, BEEF-vdW (3 atoms): 410 s on 8 vCPUs (AMD EPYC).", "single points of a molecule in VASP, in r²SCAN+rVV10 (3 atoms): 295 s on 8 vCPUs (AMD EPYC).", "search over packings with the learned potential PET-MAD-S and D3 (106 atoms): 725 s on 32 vCPUs (AMD EPYC).", "rev-vdW-DF2 relaxation in VASP, with the learned potential PET-MAD-S choosing the steps, 6 runs (67 to 106 atoms): 553 to 1,030 s each on 32 vCPUs (AMD EPYC, Intel Xeon).", "rev-vdW-DF2 relaxation in VASP, with the learned potential PET-MAD-S choosing the steps, 3 runs (28 atoms): 621 to 1,034 s each on 16 vCPUs (AMD EPYC).", "single points in VASP, in rev-vdW-DF2, optB88-vdW, BEEF-vdW, 2 runs (67 to 106 atoms): 646 to 655 s each on 32 vCPUs (AMD EPYC, Intel Xeon).", "single points in VASP, in r²SCAN+rVV10, 3 runs (28 to 106 atoms): 439 to 867 s each on 32 vCPUs (AMD EPYC).", "single points in VASP, in rev-vdW-DF2, with spin, 2 runs (67 to 106 atoms): 431 to 627 s each on 32 vCPUs (AMD EPYC).", "single points in VASP, in rev-vdW-DF2, optB88-vdW, BEEF-vdW (28 atoms): 618 s on 16 vCPUs (AMD EPYC).", "search over packings with the learned potential PET-MAD-S and D3 (67 atoms): 449 s on 16 vCPUs (AMD EPYC)."]}